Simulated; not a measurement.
{"material": "Pnma SrHfO₃(010) on P3₁21 Te(10-10)", "family": "junctions of semiconductors and insulators", "design": {"substrate": "Te", "film": "SrHfO3", "fit": 1}, "method": "One abrupt interface between two stoichiometric slabs in vacuum, at 0 K, with the film strained to the substrate. Each crystal was relaxed beforehand in r²SCAN+rVV10 in VASP. The learned potential PET-MAD ranked its faces and endings, and with D3 chose the arrangement, and but for a ferromagnet set the film's thinning and inner displacements and each slab's far face, which DFT holds as they are. r²SCAN+rVV10 in our DFT code (PAW, 480 eV, dipole correction) relaxed up to 6 Å on each side of the interface, and the same atoms of each slab alone, for up to three pairs of endings. The values are those of the pair with the highest work of separation less what its two cuts cost in the potential. Band edges are those of the unstrained bulk crystals in HSE06, plus any spin–orbit shift from r²SCAN in VASP, lined up by the atoms' potentials in each slab's middle, and followed to the interface along any field there.", "check_against_measurements": {"summary": "The valence offsets were compared with published measurements on 103 pairs, whatever face was measured, and the conduction offsets on 40, many of them derived from measured gaps. They were 0.91 and 0.93 eV off (root mean square). Half of the valence offsets were within 0.38 eV, but 19 missed by over 1 eV, and the worst by 3.9 eV. Sorted afterwards, those with a face that is said to be made neutral by a partly filled plane, or with a warning of a field, did no better than predicting no change, and those with a gap of over 6 eV were about 1.2 eV off. The work and the dipole are unchecked. About a fifth of the library was added after this comparison: most of its magnets, ordered alloys and semimetals, every crystal of over 24 atoms, and those with Pr, Nd or a noble gas.", "properties": {"valence offset": {"bar": "missed, with a mean error in a change of 0.92 eV, against a bar of 0.35 and 1.76 for predicting no change", "least_change_taken_as_resolved": "0.95 eV"}, "conduction offset": {"bar": "missed, with a mean error in a change of 0.70 eV, against a bar of 0.35 and 1.42 for predicting no change", "least_change_taken_as_resolved": "0.95 eV"}}}, "known_limit": "Where a line on other endings gives only their values, their warnings weren't printed. Such an ending may have a field, charge in its bands, next to no gap or rearranged atoms, as about half of those in a test of junctions did.", "warnings": ["Nothing tests whether the two crystals would react, or whether this interface could be grown. Other faces, endings or oxygen contents can give very different values."], "caution": "Some of these results are doubtful; see the notes after them.", "substrate": {"formula": "Te", "space_group": "P3_121", "lattice_lengths_A": [4.467, 4.467, 5.95], "face": "(10-10)", "cells_in_the_ending": 1, "outer_planes_before_relaxing": "Te, Te at 1.0 Å, Te at 2.1 Å", "hse06_gap_eV": 0.41, "spin_orbit_coupling_included": true, "bare_ionisation_energy_eV": 4.7, "bare_electron_affinity_eV": 4.29}, "film": {"formula": "SrHfO3", "space_group": "Pnma", "lattice_lengths_A": [5.779, 8.146, 5.761], "face": "(010)", "cells_in_the_ending": 1, "outer_planes_before_relaxing": "Hf₂O₂, O₂ at 0.6 Å, Sr₂O₂ at 2.3 Å", "hse06_gap_eV": 5.74, "spin_orbit_coupling_included": true, "bare_ionisation_energy_eV": 6.82, "bare_electron_affinity_eV": 1.08}, "fit": "3 cells of SrHfO₃(010) on 4 of Te(10-10), with [001] along [0001], in 106.3 Å² and 222 atoms; the film is strained by +3.3% and +3.0% in the plane and −1.5% along its normal", "values": {"valence_offset_eV": -2.5, "conduction_offset_eV": 2.83, "work_of_separation_J_per_m2": 0.47, "shortest_distance_across_A": 2.3, "interface_dipole_eV": -0.38, "alignment": "straddling (type I), with the lower conduction edge in Te and the higher valence edge in Te"}, "standard_errors": {"valence_offset_eV": 0.1, "conduction_offset_eV": 0.1, "interface_dipole_eV": 0.5, "shortest_distance_across_A": 0.11}, "definitions": {"valence_offset_eV": "The film's valence edge less the substrate's.", "conduction_offset_eV": "The film's conduction edge less the substrate's.", "work_of_separation_J_per_m2": "The energy to part the interface into two relaxed slabs, with the film still strained.", "shortest_distance_across_A": "The shortest distance between an atom of the substrate and one of the film.", "interface_dipole_eV": "How far joining raises the film's levels against the substrate's, from where a common vacuum level puts them.", "standard_errors": "Rough allowances for tied endings, a field in a slab or charge in r²SCAN's bands. They aren't statistical, and leave out the method's own error."}, "search": ["the learned potential PET-MAD, with D3's dispersion, relaxed 64 placings of 2 pairs of endings, and has a work of separation of 0.54 J/m² for this one", "Te ends, before relaxing and in one cell of its face, in Te, Te at 1.0 Å, Te at 2.1 Å", "SrHfO₃ ends, before relaxing and in one cell of its face, in Hf₂O₂, O₂ at 0.6 Å, Sr₂O₂ at 2.3 Å"], "other_endings": ["in the same DFT with SrHfO₃ ending in Sr₂O₂, Hf₂O₂ at 1.9 Å, O₂ at 2.3 Å, which ranks 0.01 J/m² behind: valence offset −2.31 eV, conduction offset +3.02 eV, dipole −1.39 eV and work of separation 0.46 J/m²", "another pair of endings ties with the first, in this ranking or in the potential's alone, so its values could have come first"], "bonding": "shortest distance across 2.30 Å (O–Te, the film's atom first); contacts within 1.17 times their covalent radii and 0.7 Å of both atoms' shortest: O–Te 0.9 per nm² at 2.30 Å, Hf–Te 4.7 per nm² at 3.04–3.57 Å", "structure": {"cell_A": [[0.0, 5.95, 0.0], [-17.866, 0.0, 0.0], [0.0, 0.0, 56.0]], "symbols": "Te Te Te Te Te Te Te Te Te Te Te Te Te Te Te Te Te Te Te Te Te Te Te Te Te Te Te Te Te Te Te Te Te Te Te Te Te Te Te Te Te Te Te Te Te Te Te Te Te Te Te Te Te Te Te Te Te Te Te Te Te Te Te Te Te Te Te Te Te Te Te Te Sr Sr O O O O Hf Hf O O Sr Sr O O O O Hf Hf O O Sr Sr O O O O Hf Hf O O Sr Sr O O O O Hf Hf O O Sr Sr O O O O Hf Hf O O Sr Sr O O O O Hf Hf O O Sr Sr O O O O Hf Hf O O Sr Sr O O O O Hf Hf O O Sr Sr O O O O Hf Hf O O Sr Sr O O O O Hf Hf O O Sr Sr O O O O Hf Hf O O Sr Sr O O O O Hf Hf O O Sr Sr O O O O Hf Hf O O Sr Sr O O O O Hf Hf O O Sr Sr O O O O Hf Hf O O", "substrate_atoms": 72, "positions_from_the_learned_potential_A": [[-10.65, 5.84, 6.95], [-12.33, 1.9, 7.86], [-10.58, 3.88, 8.97], [-12.83, 5.94, 10.87], [-10.12, 1.98, 11.88], [-12.81, 3.97, 12.91], [-10.57, 0.0, 14.73], [-12.35, 1.98, 15.75], [-10.57, 3.97, 16.78], [-12.81, 0.0, 18.59], [-10.12, 1.98, 19.62], [-12.81, 3.97, 20.65], [-10.57, 0.0, 22.46], [-12.35, 1.98, 23.49], [-10.59, 3.98, 24.5], [-12.8, 0.13, 26.41], [-9.73, 1.94, 27.66], [-12.44, 3.95, 28.14], [-6.18, 5.84, 6.95], [-7.86, 1.9, 7.86], [-6.12, 3.88, 8.97], [-8.36, 5.94, 10.87], [-5.65, 1.98, 11.88], [-8.34, 3.97, 12.91], [-6.11, 0.0, 14.73], [-7.88, 1.98, 15.75], [-6.11, 3.97, 16.78], [-8.34, 0.0, 18.59], [-5.65, 1.98, 19.62], [-8.34, 3.97, 20.65], [-6.11, 0.0, 22.46], [-7.88, 1.98, 23.49], [-6.09, 3.95, 24.48], [-8.15, 5.94, 26.35], [-5.68, 2.05, 27.49], [-8.23, 4.14, 28.49], [-1.72, 5.84, 6.95], [-3.4, 1.9, 7.86], [-1.65, 3.88, 8.97], [-3.89, 5.94, 10.87], [-1.18, 1.98, 11.88], [-3.87, 3.97, 12.91], [-1.64, 0.0, 14.73], [-3.42, 1.98, 15.75], [-1.64, 3.97, 16.78], [-3.87, 0.0, 18.59], [-1.18, 1.98, 19.62], [-3.87, 3.97, 20.65], [-1.64, 0.0, 22.46], [-3.42, 1.98, 23.49], [-1.68, 3.98, 24.5], [-3.92, 0.09, 26.44], [-1.45, 2.04, 27.52], [-4.06, 4.1, 28.51], [-15.12, 5.84, 6.95], [-16.8, 1.9, 7.86], [-15.05, 3.88, 8.97], [-17.29, 5.94, 10.87], [-14.58, 1.98, 11.88], [-17.27, 3.97, 12.91], [-15.04, 0.0, 14.73], [-16.82, 1.98, 15.75], [-15.04, 3.97, 16.78], [-17.27, 0.0, 18.59], [-14.58, 1.98, 19.62], [-17.27, 3.97, 20.65], [-15.04, 0.0, 22.46], [-16.82, 1.98, 23.49], [-15.11, 4.0, 24.52], [-17.48, 0.18, 26.43], [-14.46, 2.05, 27.7], [-17.36, 3.98, 28.18], [-14.56, 4.77, 48.86], [-11.58, 1.47, 48.85], [-12.06, 5.05, 49.05], [-9.08, 1.2, 49.05], [-13.13, 2.91, 47.36], [-10.15, 3.33, 47.36], [-14.78, 1.66, 47.11], [-11.8, 4.59, 47.11], [-10.56, 0.33, 46.79], [-13.54, 5.91, 46.79], [-9.02, 4.63, 45.03], [-12.0, 1.62, 45.03], [-11.75, 4.17, 45.06], [-14.74, 2.07, 45.06], [-13.5, 5.94, 43.35], [-10.53, 0.3, 43.33], [-11.86, 4.61, 43.06], [-14.83, 1.63, 43.06], [-10.21, 3.27, 42.76], [-13.19, 2.96, 42.78], [-14.69, 4.59, 41.05], [-11.71, 1.65, 41.05], [-11.97, 5.04, 41.05], [-8.95, 1.21, 41.05], [-13.19, 2.96, 39.32], [-10.21, 3.27, 39.34], [-14.83, 1.63, 39.05], [-11.86, 4.61, 39.05], [-10.53, 0.3, 38.77], [-13.5, 5.94, 38.75], [-9.02, 4.62, 37.04], [-12.0, 1.61, 37.04], [-11.74, 4.17, 37.04], [-14.75, 2.06, 37.04], [-13.47, 5.95, 35.34], [-10.48, 0.27, 35.33], [-11.89, 4.58, 35.05], [-14.87, 1.64, 35.05], [-10.2, 3.25, 34.77], [-13.18, 2.95, 34.8], [-14.85, 4.59, 32.88], [-11.89, 1.62, 32.87], [-11.88, 4.94, 33.06], [-8.82, 1.26, 33.01], [-13.37, 3.1, 31.37], [-10.4, 3.08, 31.31], [-14.85, 1.58, 31.09], [-11.9, 4.63, 31.12], [-10.38, 0.09, 31.01], [-13.35, 0.15, 31.04], [-8.61, 4.77, 48.86], [-5.63, 1.47, 48.85], [-6.11, 5.05, 49.05], [-3.13, 1.2, 49.05], [-7.17, 2.91, 47.36], [-4.2, 3.33, 47.36], [-8.83, 1.66, 47.11], [-5.85, 4.59, 47.11], [-4.6, 0.33, 46.79], [-7.58, 5.91, 46.79], [-3.07, 4.63, 45.03], [-6.05, 1.62, 45.03], [-5.79, 4.17, 45.06], [-8.79, 2.07, 45.06], [-7.54, 5.94, 43.35], [-4.57, 0.3, 43.33], [-5.9, 4.61, 43.06], [-8.88, 1.63, 43.06], [-4.26, 3.27, 42.76], [-7.23, 2.96, 42.78], [-8.73, 4.59, 41.05], [-5.76, 1.65, 41.05], [-6.02, 5.04, 41.05], [-3.0, 1.21, 41.05], [-7.23, 2.96, 39.32], [-4.26, 3.27, 39.34], [-8.88, 1.63, 39.05], [-5.9, 4.61, 39.05], [-4.57, 0.3, 38.77], [-7.54, 5.94, 38.75], [-3.07, 4.62, 37.04], [-6.04, 1.61, 37.04], [-5.78, 4.17, 37.04], [-8.8, 2.06, 37.04], [-7.51, 0.0, 35.36], [-4.53, 0.28, 35.32], [-5.94, 4.59, 35.04], [-8.91, 1.63, 35.04], [-4.25, 3.27, 34.76], [-7.22, 2.96, 34.79], [-8.9, 4.56, 32.84], [-5.92, 1.67, 32.83], [-6.0, 4.97, 33.01], [-2.89, 1.28, 33.04], [-7.41, 3.12, 31.25], [-4.41, 3.13, 31.33], [-8.93, 1.56, 31.07], [-5.91, 4.68, 31.07], [-4.42, 0.18, 31.03], [-7.4, 0.14, 30.85], [-2.65, 4.77, 48.86], [-17.54, 1.47, 48.85], [-0.15, 5.05, 49.05], [-15.04, 1.2, 49.05], [-1.22, 2.91, 47.36], [-16.11, 3.33, 47.36], [-2.87, 1.66, 47.11], [-17.76, 4.59, 47.11], [-16.52, 0.33, 46.79], [-1.63, 5.91, 46.79], [-14.98, 4.63, 45.03], [-0.09, 1.62, 45.03], [-17.71, 4.17, 45.06], [-2.83, 2.07, 45.06], [-1.59, 5.94, 43.35], [-16.48, 0.3, 43.33], [-17.81, 4.61, 43.06], [-2.92, 1.63, 43.06], [-16.17, 3.27, 42.76], [-1.27, 2.96, 42.78], [-2.78, 4.59, 41.05], [-17.67, 1.65, 41.05], [-0.06, 5.04, 41.05], [-14.91, 1.21, 41.05], [-1.28, 2.96, 39.32], [-16.17, 3.27, 39.34], [-2.92, 1.63, 39.05], [-17.81, 4.61, 39.05], [-16.48, 0.3, 38.77], [-1.59, 5.94, 38.75], [-14.98, 4.62, 37.04], [-0.09, 1.61, 37.04], [-17.7, 4.17, 37.04], [-2.84, 2.06, 37.04], [-1.56, 0.01, 35.35], [-16.45, 0.27, 35.36], [-17.84, 4.59, 35.05], [-2.96, 1.65, 35.05], [-16.17, 3.27, 34.78], [-1.27, 2.97, 34.8], [-2.91, 4.6, 32.87], [-17.78, 1.66, 32.89], [-17.8, 4.99, 33.05], [-14.91, 1.27, 33.04], [-1.43, 3.12, 31.34], [-16.33, 3.12, 31.33], [-2.88, 1.59, 31.12], [-17.81, 4.66, 31.1], [-16.34, 0.15, 30.95], [-1.46, 0.12, 30.98]], "relaxed_positions_A": [[-10.65, 5.84, 6.95], [-12.33, 1.9, 7.86], [-10.58, 3.88, 8.97], [-12.83, 5.94, 10.87], [-10.12, 1.98, 11.88], [-12.81, 3.97, 12.91], [-10.57, 0.0, 14.73], [-12.35, 1.98, 15.75], [-10.57, 3.97, 16.78], [-12.81, 0.0, 18.59], [-10.12, 1.98, 19.62], [-12.81, 3.97, 20.65], [-10.57, 0.0, 22.46], [-12.35, 1.98, 23.49], [-10.55, 3.98, 24.5], [-12.8, -0.03, 26.31], [-9.6, 2.03, 27.74], [-12.58, 3.82, 28.05], [-6.18, 5.84, 6.95], [-7.86, 1.9, 7.86], [-6.12, 3.88, 8.97], [-8.36, 5.94, 10.87], [-5.65, 1.98, 11.88], [-8.34, 3.97, 12.91], [-6.11, 0.0, 14.73], [-7.88, 1.98, 15.75], [-6.11, 3.97, 16.78], [-8.34, 0.0, 18.59], [-5.65, 1.98, 19.62], [-8.34, 3.97, 20.65], [-6.11, 0.0, 22.46], [-7.88, 1.98, 23.49], [-6.1, 3.95, 24.49], [-8.08, 5.98, 26.56], [-5.62, 2.03, 27.49], [-8.17, 4.39, 28.89], [-1.72, 5.84, 6.95], [-3.4, 1.9, 7.86], [-1.65, 3.88, 8.97], [-3.89, 5.94, 10.87], [-1.18, 1.98, 11.88], [-3.87, 3.97, 12.91], [-1.64, 0.0, 14.73], [-3.42, 1.98, 15.75], [-1.64, 3.97, 16.78], [-3.87, 0.0, 18.59], [-1.18, 1.98, 19.62], [-3.87, 3.97, 20.65], [-1.64, 0.0, 22.46], [-3.42, 1.98, 23.49], [-1.66, 3.97, 24.5], [-3.85, 0.09, 26.37], [-1.28, 1.98, 27.37], [-3.88, 4.09, 28.41], [-15.12, 5.84, 6.95], [-16.8, 1.9, 7.86], [-15.05, 3.88, 8.97], [-17.29, 5.94, 10.87], [-14.58, 1.98, 11.88], [-17.27, 3.97, 12.91], [-15.04, 0.0, 14.73], [-16.82, 1.98, 15.75], [-15.04, 3.97, 16.78], [-17.27, 0.0, 18.59], [-14.58, 1.98, 19.62], [-17.27, 3.97, 20.65], [-15.04, 0.0, 22.46], [-16.82, 1.98, 23.49], [-15.05, 3.98, 24.51], [-17.33, 0.08, 26.28], [-14.57, 1.9, 27.48], [-17.22, 3.93, 28.14], [-14.67, 4.72, 48.76], [-11.69, 1.42, 48.76], [-12.17, 5.0, 48.95], [-9.19, 1.15, 48.95], [-13.23, 2.86, 47.26], [-10.26, 3.28, 47.27], [-14.88, 1.61, 47.01], [-11.91, 4.54, 47.01], [-10.66, 0.28, 46.7], [-13.64, 5.86, 46.69], [-9.13, 4.58, 44.94], [-12.1, 1.57, 44.93], [-11.85, 4.12, 44.96], [-14.85, 2.02, 44.96], [-13.6, 5.89, 43.26], [-10.63, 0.25, 43.24], [-11.96, 4.55, 42.96], [-14.94, 1.58, 42.96], [-10.32, 3.22, 42.67], [-13.29, 2.91, 42.69], [-14.79, 4.54, 40.96], [-11.82, 1.6, 40.96], [-12.08, 4.99, 40.96], [-9.06, 1.16, 40.96], [-13.29, 2.91, 39.22], [-10.32, 3.22, 39.24], [-14.94, 1.58, 38.95], [-11.96, 4.56, 38.95], [-10.63, 0.25, 38.68], [-13.6, 5.89, 38.66], [-9.13, 4.57, 36.95], [-12.1, 1.56, 36.95], [-11.84, 4.12, 36.95], [-14.86, 2.01, 36.95], [-13.55, 5.94, 35.26], [-10.55, 0.17, 35.19], [-12.0, 4.53, 34.96], [-14.97, 1.59, 34.96], [-10.37, 3.14, 34.63], [-13.34, 2.95, 34.7], [-14.94, 4.53, 32.8], [-12.03, 1.59, 32.82], [-12.06, 4.9, 32.96], [-8.8, 1.16, 32.9], [-13.47, 3.05, 31.26], [-10.5, 3.01, 31.26], [-14.96, 1.53, 31.01], [-12.02, 4.6, 31.03], [-10.48, 0.04, 30.96], [-13.46, 0.1, 30.88], [-8.71, 4.72, 48.76], [-5.73, 1.42, 48.76], [-6.21, 5.0, 48.95], [-3.23, 1.15, 48.95], [-7.28, 2.86, 47.26], [-4.3, 3.28, 47.27], [-8.93, 1.61, 47.01], [-5.95, 4.54, 47.01], [-4.71, 0.28, 46.7], [-7.69, 5.86, 46.69], [-3.17, 4.58, 44.94], [-6.15, 1.57, 44.93], [-5.9, 4.12, 44.96], [-8.89, 2.02, 44.96], [-7.65, 5.89, 43.26], [-4.67, 0.25, 43.24], [-6.0, 4.55, 42.96], [-8.98, 1.58, 42.96], [-4.36, 3.22, 42.67], [-7.33, 2.91, 42.69], [-8.84, 4.54, 40.96], [-5.86, 1.6, 40.96], [-6.12, 4.99, 40.96], [-3.1, 1.16, 40.96], [-7.33, 2.91, 39.22], [-4.36, 3.22, 39.24], [-8.98, 1.58, 38.95], [-6.01, 4.56, 38.95], [-4.67, 0.25, 38.68], [-7.65, 5.89, 38.66], [-3.17, 4.57, 36.95], [-6.15, 1.56, 36.95], [-5.89, 4.12, 36.95], [-8.9, 2.01, 36.95], [-7.58, -0.01, 35.29], [-4.61, 0.18, 35.16], [-6.05, 4.54, 34.95], [-9.01, 1.58, 34.94], [-4.42, 3.16, 34.62], [-7.39, 2.96, 34.7], [-8.97, 4.5, 32.81], [-6.03, 1.61, 32.84], [-6.23, 4.93, 32.91], [-2.86, 1.19, 32.96], [-7.52, 3.02, 31.15], [-4.5, 3.08, 31.31], [-9.08, 1.53, 30.98], [-5.89, 4.58, 31.02], [-4.56, 0.15, 31.02], [-7.56, -0.05, 30.5], [-2.76, 4.72, 48.76], [-17.64, 1.42, 48.76], [-0.26, 5.0, 48.95], [-15.14, 1.15, 48.95], [-1.32, 2.86, 47.26], [-16.21, 3.28, 47.27], [-2.97, 1.61, 47.01], [-17.86, 4.54, 47.01], [-16.62, 0.28, 46.7], [-1.73, 5.86, 46.69], [-15.08, 4.58, 44.94], [-0.19, 1.57, 44.93], [-17.81, 4.12, 44.96], [-2.94, 2.02, 44.96], [-1.69, 5.89, 43.26], [-16.59, 0.25, 43.24], [-17.92, 4.55, 42.96], [-3.03, 1.58, 42.96], [-16.27, 3.22, 42.67], [-1.38, 2.91, 42.69], [-2.88, 4.54, 40.96], [-17.77, 1.6, 40.96], [-0.17, 4.99, 40.96], [-15.01, 1.16, 40.96], [-1.38, 2.91, 39.22], [-16.27, 3.22, 39.24], [-3.03, 1.58, 38.95], [-17.92, 4.56, 38.95], [-16.58, 0.25, 38.68], [-1.69, 5.89, 38.66], [-15.08, 4.57, 36.95], [-0.19, 1.56, 36.95], [-17.8, 4.12, 36.95], [-2.95, 2.01, 36.95], [-1.64, -0.01, 35.29], [-16.53, 0.2, 35.24], [-17.94, 4.56, 34.97], [-3.05, 1.59, 34.96], [-16.33, 3.17, 34.65], [-1.45, 2.99, 34.7], [-2.92, 4.53, 32.88], [-17.87, 1.64, 32.85], [-18.01, 4.96, 32.95], [-14.96, 1.21, 32.94], [-1.54, 3.06, 31.23], [-16.44, 3.08, 31.24], [-2.95, 1.52, 31.06], [-17.93, 4.63, 31.01], [-16.45, 0.11, 30.87], [-1.59, 0.05, 30.76]], "largest_force_eV_per_A": 0.112}, "notes_on_the_results": {"warnings": ["In the slab of SrHfO₃, the elements' potentials have shifted from the bulk's by amounts that differ by 0.33 eV, and their mean places its edges.", "Relaxation hadn't settled in the joined cell (0.11 eV/Å)."]}, "run_times": ["structure search with the learned potential PET-MAD and D3 (222 atoms): 535 s on 16 vCPUs (AMD EPYC).", "r²SCAN+rVV10 potentials and edges of a bulk crystal in our DFT code, 2 runs (3 to 20 atoms): 4 to 13 s each on 16 vCPUs (AMD EPYC).", "HSE06 band edges of a bulk crystal in our DFT code (3 atoms): 7 s on 16 vCPUs (AMD EPYC).", "HSE06 band edges of a bulk crystal in our DFT code (20 atoms): 32 s on 60 vCPUs (AMD EPYC).", "r²SCAN+rVV10 relaxation of a slab in our DFT code (222 atoms): 1,538 s on 60 vCPUs (AMD EPYC).", "r²SCAN+rVV10 single point of a slab in our DFT code, 5 runs (72 to 222 atoms): 67 to 1,007 s each on 16 vCPUs (AMD EPYC, Intel Xeon).", "r²SCAN+rVV10 relaxation of a slab in our DFT code, 6 runs (72 to 222 atoms): 117 to 4,131 s each on 16 vCPUs (AMD EPYC, Intel Xeon).", "r²SCAN+rVV10 relaxation of a slab in our DFT code, with no result as it stopped with an error, 2 runs: 616 to 672 s each on 16 vCPUs (AMD EPYC)."]}